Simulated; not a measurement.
{"material": "F-43m InSb(110) on Pnma NdGaO₃(001)", "family": "junctions of semiconductors and insulators", "design": {"substrate": "NdGaO3", "film": "InSb", "fit": 1}, "method": "One abrupt interface between two stoichiometric slabs in vacuum, at 0 K, with the film strained to the substrate. Indices are on the axes of each space group's standard setting. Each crystal was relaxed beforehand in r²SCAN+rVV10 in VASP. The learned potential PET-MAD ranked its faces and endings, and with D3 chose the arrangement, and but for magnetic metals and some other magnets set the film's thinning and inner displacements and each slab's far face, which DFT holds as they are. r²SCAN+rVV10 in our DFT code (PAW, 480 eV, dipole correction) relaxed up to 6 Å on each side of the interface, and the same atoms of each slab alone, for up to three pairs of endings. The values are those of the pair with the highest work of separation less the cost of its two cuts, which is the potential's less what the bare slabs gain in DFT. Band edges are those of the unstrained bulk crystals in HSE06, plus any spin–orbit shift from r²SCAN in VASP, lined up by the atoms' potentials in each slab's middle, and followed to the interface along any field there.", "check_against_measurements": {"summary": "The valence offsets were compared with published measurements on 103 pairs, whatever face was measured, and the conduction offsets on 40, many of them derived from measured gaps. They were 0.91 and 0.93 eV off (root mean square). Half of the valence offsets were within 0.38 eV, but 19 missed by over 1 eV, and the worst by 3.9 eV. Sorted afterwards, those with a face that is said to be made neutral by a partly filled plane, or with a warning of a field, did no better than predicting no change, and those with a gap of over 6 eV were about 1.2 eV off. The work and the dipole are unchecked. About a fifth of the library was added after this comparison: most of its magnets, ordered alloys and semimetals, every crystal of over 24 atoms, and those with Pr, Nd or a noble gas.", "properties": {"valence offset": {"bar": "missed, with a mean error in a change of 0.92 eV, against a bar of 0.35 and 1.76 for predicting no change", "least_change_taken_as_resolved": "0.95 eV"}, "conduction offset": {"bar": "missed, with a mean error in a change of 0.70 eV, against a bar of 0.35 and 1.42 for predicting no change", "least_change_taken_as_resolved": "0.95 eV"}}}, "known_limit": "Our DFT code often warns that a k-mesh, which is shifted off Γ, lacks the crystal's symmetry. For 107 bulk crystals with that warning, the HSE06 gaps were within 0.1 eV of VASP's. Its effect on the slabs is untested.", "warnings": ["The 4f electrons of Nd are held in the core, as for a trivalent atom, by pslibrary's PAW files with an added f projector that was set by agreement with VASP.", "In real NdGaO₃, 4f levels can lie inside this gap, which may then be narrower by half an eV or more, and neither code has them.", "Nothing tests how far the two crystals would react in time, or whether this interface could be grown. Other faces, endings or oxygen contents can give very different values."], "caution": "Some of these results are doubtful; see the notes after them.", "substrate": {"formula": "NdGaO3", "space_group": "Pnma", "lattice_lengths_A": [5.503, 7.708, 5.423], "face": "(001)", "cells_in_the_ending": 1, "outer_planes_before_relaxing": "O, O at 0.4 Å, O at 1.1 Å, Nd₂Ga₂ at 1.6 Å (the cut goes through a plane of O₂, and leaves it partly filled, with O)", "on_the_relaxed_bare_face": "each element's outermost atom lies at a depth of 0.0 Å for O, 1.0 Å for Ga and 1.0 Å for Nd", "hse06_gap_eV": 5.67, "r2scan_rvv10_gap_without_spin_orbit_coupling_eV": 4.63, "spin_orbit_coupling_included": true, "bare_ionisation_energy_eV": 7.95, "bare_electron_affinity_eV": 2.27}, "film": {"formula": "InSb", "space_group": "F-43m", "lattice_lengths_A": [6.528, 6.528, 6.528], "face": "(110)", "cells_in_the_ending": 1, "outer_planes_before_relaxing": "InSb, InSb at 2.3 Å", "on_the_relaxed_bare_face": "each element's outermost atom lies at a depth of 0.0 Å for Sb and 0.8 Å for In", "note": "The lattice lengths are the unstrained crystal's, and the bare levels the strained film's.", "hse06_gap_eV": 0.09, "r2scan_rvv10_gap_without_spin_orbit_coupling_eV": 0.09, "spin_orbit_coupling_included": true, "bare_ionisation_energy_eV": 4.49, "bare_electron_affinity_eV": 4.4}, "fit": "3 cells of InSb(110) on 2 of NdGaO₃(001), with [1-1-2] along [010], in 84.8 Å² and 200 atoms; the film is strained by −2.7% and −3.6% in the plane and +2.7% along its normal", "values": {"valence_offset_eV": 3.57, "conduction_offset_eV": -2.02, "work_of_separation_J_per_m2": 0.69, "shortest_distance_across_A": 2.16, "interface_dipole_eV": 0.11, "alignment": "straddling (type I), with the lower conduction edge in InSb and the higher valence edge in InSb"}, "standard_errors": {}, "definitions": {"valence_offset_eV": "The film's valence edge less the substrate's.", "conduction_offset_eV": "The film's conduction edge less the substrate's.", "work_of_separation_J_per_m2": "The energy to part the interface into two relaxed slabs, with the film still strained.", "shortest_distance_across_A": "The shortest distance between an atom of the substrate and one of the film.", "interface_dipole_eV": "How far joining raises the film's levels against the substrate's, from where a common vacuum level puts them."}, "search": ["the learned potential PET-MAD, with D3's dispersion, relaxed 48 placings of 2 pairs of endings, and has a work of separation of 0.71 J/m² for this one", "NdGaO₃ ends, before relaxing and in one cell of its face, in O, O at 0.4 Å, O at 1.1 Å, Nd₂Ga₂ at 1.6 Å (the cut goes through a plane of O₂, and leaves it partly filled, with O)", "InSb ends, before relaxing and in one cell of its face, in InSb, InSb at 2.3 Å", "the potential has no spin, and was given La in place of Nd"], "other_endings": ["in the same DFT with NdGaO₃ ending in O₂, O at 0.7 Å, Nd₂Ga₂ at 1.1 Å, O at 1.6 Å, which ranks 0.05 J/m² behind: valence offset +3.62 eV, conduction offset −1.97 eV, dipole +0.45 eV and work of separation 0.63 J/m², with a bare ionisation energy of 7.65 eV for NdGaO₃ and In–O nearest across (its joined cell's furthest atom, of O, moved 1.26 Å; less sure, for a rearranged joined cell and the start of a reaction or of mixing)"], "bonding": "shortest distance across 2.16 Å (In–O, the film's atom first); contacts within 1.17 times their covalent radii and 0.7 Å of both atoms' shortest: In–O 3.5 per nm² at 2.16–2.24 Å, Sb–Ga 1.2 per nm² at 2.92 Å, Sb–Nd 4.7 per nm² at 3.16–3.70 Å", "structure": {"cell_A": [[0.0, 7.708, 0.0], [-11.005, 0.0, 0.0], [0.0, 0.0, 56.0]], "symbols": "O O O Nd Ga Ga Nd O O O O O O Nd Ga Ga Nd O O O O O O Nd Ga Ga Nd O O O O O O Nd Ga Ga Nd O O O O O O Nd Ga Ga Nd O O O O O O Nd Ga Ga Nd O O O O O O Nd Ga Ga Nd O O O O O O Nd Ga Ga Nd O O O O O O Nd Ga Ga Nd O O O O O O Nd Ga Ga Nd O O O O O O Nd Ga Ga Nd O O O O O O Nd Ga Ga Nd O O O O O O Nd Ga Ga Nd O O O O O O Nd Ga Ga Nd O O O In Sb In Sb In Sb In Sb In Sb In Sb In Sb In Sb In Sb In Sb In Sb In Sb In Sb In Sb In Sb In Sb In Sb In Sb In Sb In Sb In Sb In Sb In Sb In Sb In Sb In Sb In Sb In Sb In Sb In Sb", "substrate_atoms": 140, "positions_from_the_learned_potential_A": [[-2.05, 0.15, 6.94], [-3.83, 3.88, 6.95], [-5.34, 6.02, 7.63], [-2.85, 2.07, 8.0], [-5.94, 0.04, 7.9], [-5.34, 4.02, 7.99], [-2.93, 5.93, 7.97], [-10.93, 1.83, 8.11], [-1.5, 4.09, 8.82], [-1.33, 7.47, 9.53], [-4.32, 4.04, 9.66], [-4.11, 7.52, 9.57], [-2.7, 1.99, 10.43], [-0.09, 5.81, 10.74], [-2.72, 0.02, 10.84], [-2.79, 3.84, 10.89], [-5.4, 1.84, 10.69], [-2.67, 5.73, 11.14], [-1.12, 3.58, 11.92], [-1.19, 0.29, 12.06], [-3.91, 3.52, 12.41], [-3.91, 0.33, 12.41], [-5.41, 5.78, 13.13], [-2.51, 1.93, 13.5], [-5.5, 0.0, 13.56], [-5.5, 3.85, 13.56], [-3.0, 5.78, 13.62], [-0.09, 1.93, 13.99], [-1.59, 4.18, 14.71], [-1.59, 7.38, 14.71], [-4.34, 4.18, 15.13], [-4.34, 7.38, 15.13], [-2.85, 1.93, 15.84], [-0.24, 5.78, 16.22], [-2.75, 0.0, 16.27], [-2.75, 3.85, 16.27], [-5.26, 1.93, 16.33], [-2.66, 5.78, 16.71], [-1.16, 3.52, 17.42], [-1.16, 0.33, 17.42], [-3.91, 3.52, 17.84], [-3.91, 0.33, 17.84], [-5.41, 5.78, 18.55], [-2.51, 1.93, 18.93], [-5.5, 0.0, 18.98], [-5.5, 3.85, 18.98], [-3.0, 5.78, 19.04], [-0.09, 1.93, 19.42], [-1.58, 4.14, 20.17], [-1.44, 7.47, 20.36], [-4.33, 4.14, 20.61], [-4.24, 7.37, 20.44], [-2.8, 1.91, 21.42], [-0.1, 5.78, 21.74], [-2.85, 0.01, 21.73], [-2.77, 3.86, 21.77], [-5.47, 1.99, 21.83], [-2.64, 5.83, 22.15], [-1.2, 3.57, 22.86], [-1.48, 0.31, 23.67], [-3.98, 3.72, 23.41], [-4.22, 0.22, 23.04], [-5.54, 5.83, 24.35], [-2.88, 2.01, 24.77], [-5.41, 0.06, 24.51], [-5.69, 3.89, 24.57], [-2.79, 5.81, 24.56], [-10.73, 2.15, 25.27], [-1.8, 3.95, 25.45], [-3.97, 0.01, 25.76], [-7.56, 0.15, 6.94], [-9.33, 3.88, 6.95], [-10.84, 6.02, 7.63], [-8.35, 2.07, 8.0], [-0.43, 0.04, 7.9], [-10.84, 4.02, 7.99], [-8.43, 5.93, 7.97], [-5.43, 1.83, 8.11], [-7.0, 4.09, 8.82], [-6.83, 7.47, 9.53], [-9.82, 4.04, 9.66], [-9.62, 7.52, 9.57], [-8.2, 1.99, 10.43], [-5.6, 5.81, 10.74], [-8.23, 0.02, 10.84], [-8.29, 3.84, 10.89], [-10.91, 1.84, 10.69], [-8.17, 5.73, 11.14], [-6.63, 3.58, 11.92], [-6.69, 0.29, 12.06], [-9.41, 3.52, 12.41], [-9.41, 0.33, 12.41], [-10.91, 5.78, 13.13], [-8.01, 1.93, 13.5], [0.0, 0.0, 13.56], [0.0, 3.85, 13.56], [-8.5, 5.78, 13.62], [-5.6, 1.93, 13.99], [-7.09, 4.18, 14.71], [-7.09, 7.38, 14.71], [-9.85, 4.18, 15.13], [-9.85, 7.38, 15.13], [-8.35, 1.93, 15.84], [-5.75, 5.78, 16.22], [-8.25, 0.0, 16.27], [-8.25, 3.85, 16.27], [-10.76, 1.93, 16.33], [-8.16, 5.78, 16.71], [-6.66, 3.52, 17.42], [-6.66, 0.33, 17.42], [-9.41, 3.52, 17.84], [-9.41, 0.33, 17.84], [-10.91, 5.78, 18.55], [-8.01, 1.93, 18.93], [0.0, 0.0, 18.98], [0.0, 3.85, 18.98], [-8.5, 5.78, 19.04], [-5.6, 1.93, 19.42], [-7.06, 4.14, 20.17], [-6.96, 7.42, 20.3], [-9.84, 4.08, 20.54], [-9.74, 7.42, 20.41], [-8.19, 1.92, 21.44], [-5.66, 5.83, 21.8], [-8.33, 0.01, 21.71], [-8.29, 3.85, 21.73], [-10.99, 1.91, 21.74], [-8.32, 5.79, 22.01], [-6.71, 3.77, 22.9], [-7.0, 0.1, 23.28], [-9.51, 3.59, 23.3], [-9.83, 0.28, 22.96], [-10.92, 5.7, 24.18], [-8.26, 1.89, 24.5], [-10.87, 7.65, 24.6], [-0.2, 3.82, 24.47], [-8.34, 5.8, 24.41], [-5.61, 1.96, 24.63], [-7.38, 4.02, 25.58], [-9.22, 7.57, 25.46], [-10.63, 5.26, 48.22], [-7.99, 5.4, 49.06], [-10.94, 1.87, 46.47], [-0.81, 6.93, 46.35], [-10.91, 5.66, 44.03], [-8.12, 5.6, 44.03], [-10.91, 1.81, 41.66], [-0.79, 6.89, 41.66], [-10.91, 5.66, 39.29], [-8.12, 5.6, 39.29], [-10.91, 1.81, 36.92], [-0.79, 6.89, 36.92], [-10.91, 5.66, 34.55], [-8.12, 5.6, 34.56], [-10.91, 1.81, 32.18], [-0.79, 6.89, 32.19], [-11.0, 5.75, 29.7], [-8.21, 5.45, 29.8], [-10.59, 1.69, 27.45], [-0.87, 6.94, 27.28], [-3.3, 2.69, 48.22], [-0.65, 2.83, 49.06], [-3.61, 7.0, 46.47], [-4.48, 4.36, 46.35], [-3.57, 3.09, 44.03], [-0.79, 3.03, 44.03], [-3.57, 6.94, 41.66], [-4.46, 4.32, 41.66], [-3.57, 3.09, 39.29], [-0.79, 3.03, 39.29], [-3.57, 6.94, 36.92], [-4.46, 4.32, 36.92], [-3.57, 3.09, 34.55], [-0.79, 3.03, 34.56], [-3.57, 6.94, 32.18], [-4.46, 4.32, 32.19], [-3.48, 3.17, 29.76], [-0.7, 3.05, 29.75], [-3.63, 6.94, 27.74], [-4.35, 4.24, 27.29], [-6.96, 0.12, 48.22], [-4.32, 0.26, 49.06], [-7.27, 4.43, 46.47], [-8.15, 1.79, 46.35], [-7.24, 0.52, 44.03], [-4.46, 0.46, 44.03], [-7.24, 4.38, 41.66], [-8.12, 1.75, 41.66], [-7.24, 0.52, 39.29], [-4.46, 0.46, 39.29], [-7.24, 4.38, 36.92], [-8.12, 1.75, 36.92], [-7.24, 0.52, 34.55], [-4.46, 0.46, 34.56], [-7.24, 4.38, 32.18], [-8.12, 1.75, 32.19], [-7.24, 0.31, 30.03], [-4.5, 0.58, 29.96], [-7.03, 3.9, 27.75], [-7.82, 1.3, 27.6]], "relaxed_positions_A": [[-2.05, 0.15, 6.94], [-3.83, 3.88, 6.95], [-5.34, 6.02, 7.63], [-2.85, 2.07, 8.0], [-5.94, 0.04, 7.9], [-5.34, 4.02, 7.99], [-2.93, 5.93, 7.97], [-10.93, 1.83, 8.11], [-1.5, 4.09, 8.82], [-1.33, 7.47, 9.53], [-4.32, 4.04, 9.66], [-4.11, 7.52, 9.57], [-2.7, 1.99, 10.43], [-0.09, 5.81, 10.74], [-2.72, 0.02, 10.84], [-2.79, 3.84, 10.89], [-5.4, 1.84, 10.69], [-2.67, 5.73, 11.14], [-1.12, 3.58, 11.92], [-1.19, 0.29, 12.06], [-3.91, 3.52, 12.41], [-3.91, 0.33, 12.41], [-5.41, 5.78, 13.13], [-2.51, 1.93, 13.5], [-5.5, 0.0, 13.56], [-5.5, 3.85, 13.56], [-3.0, 5.78, 13.62], [-0.09, 1.93, 13.99], [-1.59, 4.18, 14.71], [-1.59, 7.38, 14.71], [-4.34, 4.18, 15.13], [-4.34, 7.38, 15.13], [-2.85, 1.93, 15.84], [-0.24, 5.78, 16.22], [-2.75, 0.0, 16.27], [-2.75, 3.85, 16.27], [-5.26, 1.93, 16.33], [-2.66, 5.78, 16.71], [-1.16, 3.52, 17.42], [-1.16, 0.33, 17.42], [-3.91, 3.52, 17.84], [-3.91, 0.33, 17.84], [-5.41, 5.78, 18.55], [-2.51, 1.93, 18.93], [-5.5, 0.0, 18.98], [-5.5, 3.85, 18.98], [-3.0, 5.78, 19.04], [-0.09, 1.93, 19.42], [-1.61, 4.18, 20.12], [-1.49, 7.42, 20.3], [-4.36, 4.18, 20.6], [-4.28, 7.3, 20.45], [-2.81, 1.92, 21.29], [-0.14, 5.77, 21.68], [-2.84, 0.0, 21.7], [-2.77, 3.86, 21.73], [-5.4, 2.02, 21.8], [-2.6, 5.83, 22.17], [-1.15, 3.56, 22.75], [-1.48, 0.34, 23.61], [-3.97, 3.63, 23.32], [-4.17, 0.36, 23.0], [-5.5, 5.83, 24.16], [-2.93, 1.98, 24.66], [-5.41, 0.06, 24.41], [-5.71, 3.88, 24.49], [-2.83, 5.8, 24.49], [-10.65, 2.2, 25.22], [-1.82, 3.93, 25.34], [-3.97, -0.02, 25.65], [-7.56, 0.15, 6.94], [-9.33, 3.88, 6.95], [-10.84, 6.02, 7.63], [-8.35, 2.07, 8.0], [-0.43, 0.04, 7.9], [-10.84, 4.02, 7.99], [-8.43, 5.93, 7.97], [-5.43, 1.83, 8.11], [-7.0, 4.09, 8.82], [-6.83, 7.47, 9.53], [-9.82, 4.04, 9.66], [-9.62, 7.52, 9.57], [-8.2, 1.99, 10.43], [-5.6, 5.81, 10.74], [-8.23, 0.02, 10.84], [-8.29, 3.84, 10.89], [-10.91, 1.84, 10.69], [-8.17, 5.73, 11.14], [-6.63, 3.58, 11.92], [-6.69, 0.29, 12.06], [-9.41, 3.52, 12.41], [-9.41, 0.33, 12.41], [-10.91, 5.78, 13.13], [-8.01, 1.93, 13.5], [0.0, 0.0, 13.56], [0.0, 3.85, 13.56], [-8.5, 5.78, 13.62], [-5.6, 1.93, 13.99], [-7.09, 4.18, 14.71], [-7.09, 7.38, 14.71], [-9.85, 4.18, 15.13], [-9.85, 7.38, 15.13], [-8.35, 1.93, 15.84], [-5.75, 5.78, 16.22], [-8.25, 0.0, 16.27], [-8.25, 3.85, 16.27], [-10.76, 1.93, 16.33], [-8.16, 5.78, 16.71], [-6.66, 3.52, 17.42], [-6.66, 0.33, 17.42], [-9.41, 3.52, 17.84], [-9.41, 0.33, 17.84], [-10.91, 5.78, 18.55], [-8.01, 1.93, 18.93], [0.0, 0.0, 18.98], [0.0, 3.85, 18.98], [-8.5, 5.78, 19.04], [-5.6, 1.93, 19.42], [-7.1, 4.17, 20.11], [-7.02, 7.39, 20.22], [-9.88, 4.12, 20.54], [-9.78, 7.34, 20.4], [-8.26, 1.92, 21.29], [-5.75, 5.81, 21.69], [-8.35, 0.01, 21.67], [-8.3, 3.83, 21.68], [-10.93, 1.94, 21.72], [-8.29, 5.78, 21.98], [-6.69, 3.73, 22.79], [-6.98, 0.14, 23.16], [-9.47, 3.53, 23.23], [-9.82, 0.33, 22.92], [-10.87, 5.68, 24.07], [-8.27, 1.86, 24.45], [-10.86, 7.63, 24.55], [-0.21, 3.81, 24.41], [-8.36, 5.76, 24.3], [-5.64, 1.95, 24.59], [-7.39, 4.05, 25.47], [-9.18, 7.53, 25.37], [-10.65, 5.31, 48.16], [-8.01, 5.45, 49.0], [-10.96, 1.92, 46.41], [-0.83, 6.98, 46.29], [-10.92, 5.71, 43.97], [-8.14, 5.65, 43.97], [-10.92, 1.86, 41.6], [-0.8, 6.94, 41.6], [-10.92, 5.71, 39.23], [-8.14, 5.65, 39.23], [-10.92, 1.86, 36.86], [-0.8, 6.94, 36.86], [-10.92, 5.71, 34.49], [-8.14, 5.65, 34.49], [-10.92, 1.86, 32.12], [-0.8, 6.94, 32.12], [-11.0, 5.79, 29.65], [-8.21, 5.52, 29.73], [-10.59, 1.75, 27.41], [-0.89, 6.99, 27.21], [-3.31, 2.74, 48.16], [-0.67, 2.88, 49.0], [-3.62, 7.06, 46.41], [-4.5, 4.41, 46.29], [-3.59, 3.14, 43.97], [-0.8, 3.08, 43.97], [-3.59, 7.0, 41.6], [-4.47, 4.37, 41.6], [-3.59, 3.14, 39.23], [-0.8, 3.08, 39.23], [-3.59, 7.0, 36.86], [-4.47, 4.37, 36.86], [-3.59, 3.14, 34.49], [-0.8, 3.08, 34.49], [-3.59, 7.0, 32.12], [-4.47, 4.37, 32.12], [-3.5, 3.2, 29.71], [-0.72, 3.1, 29.67], [-3.65, 6.94, 27.65], [-4.36, 4.25, 27.21], [-6.98, 0.18, 48.16], [-4.34, 0.31, 49.0], [-7.29, 4.49, 46.41], [-8.17, 1.84, 46.29], [-7.25, 0.57, 43.97], [-4.47, 0.51, 43.97], [-7.25, 4.43, 41.6], [-8.14, 1.8, 41.6], [-7.25, 0.57, 39.23], [-4.47, 0.51, 39.23], [-7.25, 4.43, 36.86], [-8.14, 1.8, 36.86], [-7.25, 0.57, 34.49], [-4.47, 0.51, 34.49], [-7.25, 4.43, 32.12], [-8.14, 1.8, 32.12], [-7.25, 0.36, 29.99], [-4.51, 0.61, 29.87], [-7.06, 3.98, 27.67], [-7.82, 1.36, 27.54]], "largest_force_eV_per_A": 0.068}, "notes_on_the_results": {"warnings": ["NdGaO₃'s bare levels, and so the dipole, are those of its partly filled plane, and may be far from a real surface's. So may the line-up, where the crystals hardly bond.", "r²SCAN inverts InSb's bands, at least with spin–orbit coupling, so its shifts are those of its p and s levels at Γ, which were told apart once beforehand. Its edges are less sure for that."]}, "run_times": ["structure search with the learned potential PET-MAD and D3 (200 atoms): 784 s on 16 vCPUs (AMD EPYC).", "r²SCAN+rVV10 potentials and edges of a bulk crystal in our DFT code, 2 runs (2 to 20 atoms): 5 to 6 s each on 16 vCPUs (AMD EPYC).", "HSE06 band edges of a bulk crystal in our DFT code (20 atoms): 39 s on 60 vCPUs (Intel Xeon).", "HSE06 band edges of a bulk crystal in our DFT code (2 atoms): 6 s on 16 vCPUs (AMD EPYC).", "r²SCAN+rVV10 relaxation of a slab in our DFT code, 5 runs (60 to 200 atoms): 77 to 977 s each on 16 vCPUs (AMD EPYC, Intel Xeon).", "r²SCAN+rVV10 single point of a slab in our DFT code, 5 runs (60 to 200 atoms): 53 to 539 s each on 16 vCPUs (Intel Xeon)."]}